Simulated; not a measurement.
{"material": "P6₃/mmc AuSn(0001) on Pnma Sb₂S₃(100)", "family": "metals on semiconductors and insulators", "design": {"substrate": "Sb2S3", "film": "AuSn", "fit": 1}, "method": "One abrupt interface between two stoichiometric slabs in vacuum, at 0 K, with the film strained to the substrate. Indices are on the axes of each space group's standard setting. Each crystal was relaxed beforehand in r²SCAN+rVV10 in VASP. The learned potential PET-MAD ranked its faces and endings, and with D3 chose the arrangement, and but for magnetic metals and some other magnets set the film's thinning and inner displacements and each slab's far face, which DFT holds as they are. r²SCAN+rVV10 in our DFT code (PAW, 480 eV, dipole correction) relaxed up to 6 Å on each side of the interface, and the same atoms of each slab alone, for up to three pairs of endings. The values are those of the pair with the highest work of separation less the cost of its two cuts, which is the potential's less what the bare slabs gain in DFT. Band edges are those of the unstrained bulk crystals in HSE06, plus any spin–orbit shift from r²SCAN in VASP, lined up by the atoms' potentials in each slab's middle, and followed to the interface along any field there.", "check_against_measurements": {"summary": "The barriers were compared with published measurements on 249 pairs, whatever face was measured and with a pair's two barriers related by its measured gap, and were 0.45 eV off for electrons and 0.53 for holes (root mean square), with the largest misses on wide gaps. Their differences between two substrates under one metal beat predicting none, though for electrons only narrowly without the gaps of over 5 eV, but those between two metals on one substrate didn't: they were 0.44 eV off against 0.38, though 70% of those measured at 0.2 eV or more had the right sign. The works were compared with those of 62 pairs, mostly from liquid drops on ceramics or glass and then raised by 28% (the median by which the solid metals' calculated surface energies exceed their liquids' measured surface tensions), and were 0.76 J/m² too high on average, most of all on nitrides, SiC and diamond, and their differences were worse than predicting none (1.04 against 0.54 J/m²). The dipole is unchecked. Where two metals' barriers were calculated to differ by 0.65 eV or more, the measured difference was typically a third of that, so a ranking of metals is the calculation's, and may not hold in real contacts. The 25 electron barriers that were calculated at 0.6 eV or less, with 1.5 eV or more for holes, were 0.5 eV too low on average. About a fifth of the library was added after this comparison: most of its magnets, ordered alloys and semimetals, every crystal of over 24 atoms, and those with Pr, Nd or a noble gas. Eleven electron barriers with those metals, seven of them Cr's, were then 0.77 eV off, or 0.43 without Cr on BN, which was 2.2 eV too low. Three more were stopped unfinished.", "properties": {"electron barrier": {"bar": "missed, with an error in a change of substrate of 0.63 eV, against a bar of 0.40 and 1.31 for predicting no change", "least_change_taken_as_resolved": "0.65 eV"}, "hole barrier": {"bar": "missed, with an error in a change of substrate of 0.80 eV, against a bar of 0.40 and 1.71 for predicting no change", "least_change_taken_as_resolved": "0.8 eV"}}, "failed": {"a barrier's change between two metals on one substrate": "an error of 0.44 eV, against a bar of 0.40 and 0.38 for predicting no change", "work of separation": "an error in a change of 1.04 J/m², against a bar of 0.45 and 0.54 for predicting no change"}}, "known_limit": "Against measurements of liquid metals on crystals with a gap, this method's works of separation did worse than predicting no change. They are those of ideal, clean faces, and can be many times the measured ones, above all on diamond, SiC and nitrides.", "warnings": ["Nothing tests how far the two crystals would react in time, or whether this interface could be grown. Other faces, endings or oxygen contents can give very different values."], "caution": "Some of these results are doubtful; see the notes after them.", "substrate": {"formula": "Sb2S3", "space_group": "Pnma", "lattice_lengths_A": [11.443, 3.839, 11.22], "face": "(100)", "cells_in_the_ending": 1, "outer_planes_before_relaxing": "S, SbS at 0.8 Å, SbS at 1.9 Å, SbS at 2.8 Å", "on_the_relaxed_bare_face": "each element's outermost atom lies at a depth of 0.0 Å for S and 0.7 Å for Sb", "hse06_gap_eV": 1.78, "r2scan_rvv10_gap_without_spin_orbit_coupling_eV": 1.47, "spin_orbit_coupling_included": true, "bare_ionisation_energy_eV": 5.78, "bare_electron_affinity_eV": 4.0}, "film": {"formula": "AuSn", "space_group": "P6_3/mmc", "lattice_lengths_A": [4.334, 4.334, 5.586], "face": "(0001)", "cells_in_the_ending": 1, "outer_planes_before_relaxing": "Au, Sn at 1.4 Å, Au at 2.8 Å", "on_the_relaxed_bare_face": "each element's outermost atom lies at a depth of 0.0 Å for Sn and 0.8 Å for Au", "note": "The lattice lengths are the unstrained crystal's, and the bare levels the strained film's.", "bare_work_function_eV": 4.3}, "fit": "5 cells of AuSn(0001) on 2 of Sb₂S₃(100), with [1-100] along [010], in 86.1 Å² and 130 atoms; the film is strained by +3.5% and +2.3% in the plane and −1.7% along its normal", "values": {"electron_barrier_eV": 0.56, "hole_barrier_eV": 1.23, "work_of_separation_J_per_m2": 0.23, "shortest_distance_across_A": 2.39, "interface_dipole_eV": -0.25}, "standard_errors": {}, "definitions": {"electron_barrier_eV": "The substrate's conduction edge less the Fermi level.", "hole_barrier_eV": "The Fermi level less the substrate's valence edge.", "work_of_separation_J_per_m2": "The energy to part the interface into two relaxed slabs, with the film still strained.", "shortest_distance_across_A": "The shortest distance between an atom of the substrate and one of the film.", "interface_dipole_eV": "How far joining raises the film's levels against the substrate's, from where a common vacuum level puts them."}, "search": ["the learned potential PET-MAD, with D3's dispersion, relaxed 32 placings of 2 pairs of endings, and has a work of separation of 0.35 J/m² for this one", "Sb₂S₃ ends, before relaxing and in one cell of its face, in S, SbS at 0.8 Å, SbS at 1.9 Å, SbS at 2.8 Å", "AuSn ends, before relaxing and in one cell of its face, in Au, Sn at 1.4 Å, Au at 2.8 Å"], "other_endings": ["in the same DFT with AuSn ending in Sn, Au at 1.4 Å, Sn at 2.8 Å, which ranks 0.15 J/m² behind: electron barrier 0.26 eV, hole barrier 1.52 eV, dipole −0.01 eV and work of separation 0.44 J/m², with a bare work function of 4.25 eV for AuSn and Sn–S nearest across (its joined cell's furthest atom, of Sn, moved 0.67 Å)"], "bonding": "shortest distance across 2.39 Å (Au–S, the film's atom first); contacts within 1.17 times their covalent radii and 0.7 Å of both atoms' shortest: Au–S 2.3 per nm² at 2.39–2.42 Å, Sn–S 1.2 per nm² at 2.69 Å, Au–Sb 2.3 per nm² at 2.78–2.86 Å", "structure": {"cell_A": [[-7.678, 0.0, 0.0], [-3.839, -11.22, 0.0], [0.0, 0.0, 48.0]], "symbols": "S Sb S S Sb Sb S S Sb S S Sb S S Sb Sb S S Sb S S Sb S S Sb Sb S S Sb S S Sb S S Sb Sb S S Sb S S Sb S S Sb Sb S S Sb S S Sb S S Sb Sb S S Sb S S Sb S S Sb Sb S S Sb S S Sb S S Sb Sb S S Sb S Sn Au Sn Au Sn Au Sn Au Sn Au Sn Au Sn Au Sn Au Sn Au Sn Au Sn Au Sn Au Sn Au Sn Au Sn Au Sn Au Sn Au Sn Au Sn Au Sn Au Sn Au Sn Au Sn Au Sn Au Sn Au", "substrate_atoms": 80, "positions_from_the_learned_potential_A": [[-6.73, -9.14, 6.5], [-4.81, -10.79, 7.19], [-4.81, -6.27, 7.24], [-6.72, -1.45, 8.32], [-6.73, -7.39, 8.43], [-4.8, -3.62, 9.18], [-4.8, -9.91, 9.46], [-6.72, -4.97, 10.21], [-6.73, -0.42, 10.55], [-4.8, -2.2, 11.23], [-6.72, -7.75, 12.23], [-4.8, -6.0, 12.88], [-4.8, -10.54, 13.16], [-6.72, -4.24, 14.0], [-6.72, -9.27, 14.25], [-4.8, -1.95, 14.9], [-4.8, -6.98, 15.15], [-6.72, -0.68, 16.0], [-6.72, -5.22, 16.27], [-4.8, -3.47, 16.92], [-6.72, -9.08, 17.95], [-4.8, -10.83, 18.61], [-4.8, -6.29, 18.88], [-6.72, -1.37, 19.73], [-6.72, -7.56, 19.97], [-4.8, -3.66, 20.63], [-4.8, -9.85, 20.87], [-6.72, -4.93, 21.72], [-6.72, -0.39, 21.99], [-4.8, -2.14, 22.64], [-6.72, -7.72, 23.76], [-4.79, -6.06, 24.24], [-4.79, -10.45, 24.62], [-6.73, -4.19, 25.49], [-6.7, -9.34, 25.79], [-4.84, -1.89, 26.19], [-4.77, -6.89, 26.63], [-6.74, -0.58, 27.29], [-6.73, -5.22, 27.81], [-4.82, -3.45, 28.34], [-10.57, -9.14, 6.5], [-8.65, -10.79, 7.19], [-8.65, -6.27, 7.24], [-2.88, -1.45, 8.32], [-2.89, -7.39, 8.43], [-8.64, -3.62, 9.18], [-8.64, -9.91, 9.46], [-2.88, -4.97, 10.21], [-2.89, -0.42, 10.55], [-0.97, -2.2, 11.23], [-2.88, -7.75, 12.23], [-8.64, -6.0, 12.88], [-8.64, -10.54, 13.16], [-2.88, -4.24, 14.0], [-10.56, -9.27, 14.25], [-0.96, -1.95, 14.9], [-8.64, -6.98, 15.15], [-2.88, -0.68, 16.0], [-2.88, -5.22, 16.27], [-8.64, -3.47, 16.92], [-10.56, -9.08, 17.95], [-8.64, -10.83, 18.61], [-8.64, -6.29, 18.88], [-2.88, -1.37, 19.73], [-2.88, -7.56, 19.97], [-8.64, -3.66, 20.63], [-8.64, -9.85, 20.87], [-2.88, -4.93, 21.72], [-2.88, -0.39, 21.99], [-0.96, -2.14, 22.64], [-2.87, -7.73, 23.74], [-8.62, -5.91, 24.3], [-8.64, -10.47, 24.62], [-2.85, -4.14, 25.47], [-10.57, -9.27, 25.8], [-0.97, -2.23, 26.17], [-8.63, -6.91, 26.62], [-2.88, -0.7, 27.19], [-2.88, -5.38, 27.7], [-8.62, -3.44, 28.37], [-8.38, -10.39, 41.5], [-7.12, -8.15, 40.47], [-9.69, -8.15, 39.03], [-7.13, -8.15, 37.65], [-8.39, -10.4, 36.26], [-7.12, -8.15, 34.89], [-9.71, -8.1, 33.58], [-7.18, -8.22, 32.17], [-8.51, -10.46, 31.36], [-8.67, -8.89, 29.12], [-0.71, -1.41, 41.5], [-10.96, -10.39, 40.47], [-5.86, -10.4, 39.03], [-10.96, -10.4, 37.65], [-0.71, -1.42, 36.26], [-10.96, -10.4, 34.89], [-5.87, -10.42, 33.61], [-11.17, -10.47, 32.16], [-0.77, -1.67, 30.7], [-10.58, -11.04, 29.56], [-8.38, -5.9, 41.5], [-7.12, -3.66, 40.47], [-2.02, -3.66, 39.03], [-7.13, -3.67, 37.65], [-8.39, -5.91, 36.26], [-7.12, -3.67, 34.89], [-1.94, -3.62, 33.61], [-7.16, -3.69, 32.02], [-8.29, -6.24, 30.57], [-5.47, -6.25, 30.94], [-4.55, -3.66, 41.5], [-3.28, -1.41, 40.47], [-5.86, -1.42, 39.03], [-3.29, -1.42, 37.65], [-4.55, -3.67, 36.26], [-3.28, -1.42, 34.89], [-5.85, -1.45, 33.66], [-3.2, -1.51, 32.02], [-4.61, -3.62, 31.02], [-6.69, -11.15, 29.47], [-4.55, -8.15, 41.5], [-3.28, -5.9, 40.47], [-5.86, -5.91, 39.03], [-3.29, -5.91, 37.65], [-4.55, -8.15, 36.26], [-3.28, -5.91, 34.89], [-5.85, -5.92, 33.73], [-2.87, -5.7, 32.08], [-5.18, -9.08, 30.4], [-3.16, -7.4, 29.79]], "relaxed_positions_A": [[-6.73, -9.14, 6.5], [-4.81, -10.79, 7.19], [-4.81, -6.27, 7.24], [-6.72, -1.45, 8.32], [-6.73, -7.39, 8.43], [-4.8, -3.62, 9.18], [-4.8, -9.91, 9.46], [-6.72, -4.97, 10.21], [-6.73, -0.42, 10.55], [-4.8, -2.2, 11.23], [-6.72, -7.75, 12.23], [-4.8, -6.0, 12.88], [-4.8, -10.54, 13.16], [-6.72, -4.24, 14.0], [-6.72, -9.27, 14.25], [-4.8, -1.95, 14.9], [-4.8, -6.98, 15.15], [-6.72, -0.68, 16.0], [-6.72, -5.22, 16.27], [-4.8, -3.47, 16.92], [-6.72, -9.08, 17.95], [-4.8, -10.83, 18.61], [-4.8, -6.29, 18.88], [-6.72, -1.37, 19.73], [-6.72, -7.56, 19.97], [-4.8, -3.66, 20.63], [-4.8, -9.85, 20.87], [-6.72, -4.93, 21.72], [-6.72, -0.39, 21.99], [-4.8, -2.14, 22.64], [-6.67, -7.78, 23.77], [-4.74, -6.17, 24.31], [-4.77, -10.61, 24.58], [-6.73, -4.25, 25.47], [-6.65, -9.44, 25.72], [-4.86, -1.91, 26.31], [-4.73, -7.03, 26.66], [-6.74, -0.65, 27.35], [-6.59, -5.29, 28.06], [-4.78, -3.51, 28.37], [-10.57, -9.14, 6.5], [-8.65, -10.79, 7.19], [-8.65, -6.27, 7.24], [-2.88, -1.45, 8.32], [-2.89, -7.39, 8.43], [-8.64, -3.62, 9.18], [-8.64, -9.91, 9.46], [-2.88, -4.97, 10.21], [-2.89, -0.42, 10.55], [-0.97, -2.2, 11.23], [-2.88, -7.75, 12.23], [-8.64, -6.0, 12.88], [-8.64, -10.54, 13.16], [-2.88, -4.24, 14.0], [-10.56, -9.27, 14.25], [-0.96, -1.95, 14.9], [-8.64, -6.98, 15.15], [-2.88, -0.68, 16.0], [-2.88, -5.22, 16.27], [-8.64, -3.47, 16.92], [-10.56, -9.08, 17.95], [-8.64, -10.83, 18.61], [-8.64, -6.29, 18.88], [-2.88, -1.37, 19.73], [-2.88, -7.56, 19.97], [-8.64, -3.66, 20.63], [-8.64, -9.85, 20.87], [-2.88, -4.93, 21.72], [-2.88, -0.39, 21.99], [-0.96, -2.14, 22.64], [-2.86, -7.79, 23.69], [-8.52, -5.84, 24.43], [-8.62, -10.57, 24.59], [-2.76, -4.25, 25.48], [-10.55, -9.31, 25.71], [-0.92, -2.39, 26.29], [-8.63, -7.1, 26.7], [-2.86, -0.83, 27.31], [-2.77, -5.58, 27.74], [-8.56, -3.58, 28.54], [-8.45, -10.42, 41.6], [-7.18, -8.18, 40.57], [-9.76, -8.18, 39.13], [-7.19, -8.18, 37.75], [-8.45, -10.43, 36.36], [-7.18, -8.18, 34.99], [-9.76, -8.12, 33.62], [-7.26, -8.03, 32.25], [-8.38, -10.32, 31.19], [-8.78, -8.85, 28.93], [-0.77, -1.44, 41.6], [-11.02, -10.42, 40.57], [-5.92, -10.42, 39.13], [-11.03, -10.43, 37.75], [-0.78, -1.45, 36.36], [-11.02, -10.43, 34.99], [-5.87, -10.4, 33.67], [-11.1, -10.43, 32.2], [-0.96, -1.49, 30.68], [-10.53, -11.07, 29.61], [-8.45, -5.93, 41.6], [-7.18, -3.69, 40.57], [-2.08, -3.69, 39.13], [-7.19, -3.7, 37.75], [-8.45, -5.94, 36.36], [-7.18, -3.7, 34.99], [-2.01, -3.6, 33.72], [-7.33, -3.41, 32.16], [-8.49, -5.81, 31.08], [-5.72, -6.06, 30.67], [-4.61, -3.69, 41.6], [-3.35, -1.44, 40.57], [-5.92, -1.45, 39.13], [-3.35, -1.45, 37.75], [-4.61, -3.7, 36.36], [-3.34, -1.45, 34.99], [-5.91, -1.41, 33.7], [-3.29, -1.37, 32.15], [-4.8, -3.39, 31.06], [-6.41, -10.51, 29.15], [-4.61, -8.18, 41.6], [-3.35, -5.93, 40.57], [-5.92, -5.94, 39.13], [-3.35, -5.94, 37.75], [-4.61, -8.18, 36.36], [-3.34, -5.94, 34.99], [-5.89, -5.92, 33.77], [-3.39, -5.51, 32.23], [-5.05, -8.8, 30.63], [-2.97, -7.19, 30.01]], "largest_force_eV_per_A": 0.062}, "notes_on_the_results": {"warnings": ["The joined cell has rearranged, moving an atom of Au in AuSn by 3.0 Å, and another search could end elsewhere.", "Alone, the slab of AuSn has rearranged, moving an atom of Au by 3.1 Å. Its bare levels are that slab's, and the work is measured against it."]}, "run_times": ["structure search with the learned potential PET-MAD and D3 (130 atoms): 346 s on 16 vCPUs (AMD EPYC).", "r²SCAN+rVV10 potentials and edges of a bulk crystal in our DFT code (20 atoms): 6 s on 16 vCPUs (AMD EPYC).", "HSE06 band edges of a bulk crystal in our DFT code (20 atoms): 18 s on 16 vCPUs (AMD EPYC).", "r²SCAN+rVV10 relaxation of a slab in our DFT code, 5 runs (50 to 130 atoms): 61 to 1,224 s each on 16 vCPUs (AMD EPYC, Intel Xeon).", "r²SCAN+rVV10 single point of a slab in our DFT code, 2 runs (130 atoms): 242 to 342 s each on 60 vCPUs (AMD EPYC).", "r²SCAN+rVV10 single point of a slab in our DFT code, 3 runs (50 to 80 atoms): 122 to 159 s each on 16 vCPUs (AMD EPYC, Intel Xeon)."]}